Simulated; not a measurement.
{"formula": "KCe2S6", "space_group": "Immm", "property": "magnetic ground state among collinear orders", "method": {"name": "r²SCAN+rVV10", "program": "dft", "known_error": "On compounds of Ce, Yb and the actinides in our tests, it told rightly whether a magnet has a net moment or is an antiferromagnet in 29 of 41, and gave moments to 30 of 43 that have no magnetic order. Its competing phases and elements may have used any of our builds. Put on one zero, their energies agreed within 0.13 meV per atom in nine of ten, but about one magnetic run in fifty ended in another state."}, "notes": ["The moments are spins alone, and a site's is that within a sphere whose radius is about 0.4 of its atom's shortest bond.", "A label such as S1 counts that element's sites, in the structure's order.", "The polarisation is averaged over about 0.1 eV.", "r²SCAN leaves the 4f electron of trivalent Ce at the Fermi level, which can make an insulator a metal. A partly filled 4f shell has several states in r²SCAN, and a calculation can end in one that is up to 0.1 eV per atom above the lowest.", "r²SCAN+rVV10 can give a metal moments that are too large, or that the real one lacks, and can choose the wrong order.", "The moment on Ce is the spin alone, without the orbital moment, which opposes the spin and is usually larger."], "caution": "Some of these results are doubtful; see the notes after them.", "structure": {"cell": {"a": 4.067, "b": 5.429, "c": 20.411}, "sites": [["K", "2a", 0, 0, 0], ["Ce", "4j", 0.5, 0, 0.3169], ["S", "4i", 0, 0, 0.2225], ["S", "8l", 0, 0.1915, 0.4022]], "relaxed_in": "r²SCAN+rVV10", "starting_structure": "a guess, made by putting other elements into another crystal's structure, and relaxing or resizing it with learned potentials"}, "values": {"magnetic_order": "ferromagnetic", "kind_of_order_is_decided_in_this_method": false, "net_moment_μB_per_formula_unit": 1.0, "magnetisation_T": 0.052, "site_moments_μB": {"Ce": 0.54, "S1": -0.03}, "spin_polarisation_at_fermi_level_percent": 100, "whole_band_gap_of_the_insulating_spin_eV": 1.64, "list_of_orders": [{"order": "spins opposed in none of the Ce–Ce pairs at 4.07 Å, none at 4.36 Å, none at 5.43 Å and all at 7.47 Å", "energy_meV_per_magnetic_atom": 0.0}, {"order": "parallel spins", "energy_meV_per_magnetic_atom": 0}, {"order": "spins opposed in none of the Ce–Ce pairs at 4.07 Å, half at 4.36 Å, all at 5.43 Å and all at 7.47 Å", "energy_meV_per_magnetic_atom": 0.2}, {"order": "spins opposed in none of the Ce–Ce pairs at 4.07 Å, half at 4.36 Å, all at 5.43 Å and none at 7.47 Å", "energy_meV_per_magnetic_atom": 0.2}]}, "ground_state": {"method": "r²SCAN+rVV10", "program": "dft", "energy_above_hull_meV_per_atom": 0}, "notes_on_the_results": {"notes": ["By their coarse meshes of k-points, the list's energies can be several meV off.", "The magnetic order is undecided, since the lowest states are too close to rank with confidence. One of them has opposed spins and no net moment, and the values are for another. The pairs that S bridges at over 140° are Ce–S–Ce at 5.43 Å (147°).", "This is the lowest state found from 12 collinear starts. The list's distances and energies, per Ce, are from rougher runs with fewer k-points, on the structure relaxed from parallel spins. With the full k-points, and relaxed only where that promised a gain, the best other state lies within 0.1 meV per Ce of it. The list leaves out further states, from +0.4 up.", "It is a half-metal, with its gap in the minority spin."]}}